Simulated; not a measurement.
{"material": "I4/mcm TiSb₂(112) on P-3m1 CaZn₂P₂(0001)", "family": "metals on semiconductors and insulators", "design": {"substrate": "CaZn2P2", "film": "TiSb2", "fit": 1}, "method": "One abrupt interface between two stoichiometric slabs in vacuum, at 0 K, with the film strained to the substrate. Indices are on the axes of each space group's standard setting. Each crystal was relaxed beforehand in r²SCAN+rVV10 in VASP. The learned potential PET-MAD ranked its faces and endings, and with D3 chose the arrangement, and but for magnetic metals and some other magnets set the film's thinning and inner displacements and each slab's far face, which DFT holds as they are. r²SCAN+rVV10 in our DFT code (PAW, 480 eV, dipole correction) relaxed up to 6 Å on each side of the interface, and the same atoms of each slab alone, for up to three pairs of endings. The values are those of the pair with the highest work of separation less the cost of its two cuts, which is the potential's less what the bare slabs gain in DFT. Band edges are those of the unstrained bulk crystals in HSE06, plus any spin–orbit shift from r²SCAN in VASP, lined up by the atoms' potentials in each slab's middle, and followed to the interface along any field there.", "check_against_measurements": {"summary": "The barriers were compared with published measurements on 249 pairs, whatever face was measured and with a pair's two barriers related by its measured gap, and were 0.45 eV off for electrons and 0.53 for holes (root mean square), with the largest misses on wide gaps. Their differences between two substrates under one metal beat predicting none, though for electrons only narrowly without the gaps of over 5 eV, but those between two metals on one substrate didn't: they were 0.44 eV off against 0.38, though 70% of those measured at 0.2 eV or more had the right sign. The works were compared with those of 62 pairs, mostly from liquid drops on ceramics or glass and then raised by 28% (the median by which the solid metals' calculated surface energies exceed their liquids' measured surface tensions), and were 0.76 J/m² too high on average, most of all on nitrides, SiC and diamond, and their differences were worse than predicting none (1.04 against 0.54 J/m²). The dipole is unchecked. Where two metals' barriers were calculated to differ by 0.65 eV or more, the measured difference was typically a third of that, so a ranking of metals is the calculation's, and may not hold in real contacts. The 25 electron barriers that were calculated at 0.6 eV or less, with 1.5 eV or more for holes, were 0.5 eV too low on average. About a fifth of the library was added after this comparison: most of its magnets, ordered alloys and semimetals, every crystal of over 24 atoms, and those with Pr, Nd or a noble gas. Eleven electron barriers with those metals, seven of them Cr's, were then 0.77 eV off, or 0.43 without Cr on BN, which was 2.2 eV too low. Three more were stopped unfinished.", "properties": {"electron barrier": {"bar": "missed, with an error in a change of substrate of 0.63 eV, against a bar of 0.40 and 1.31 for predicting no change", "least_change_taken_as_resolved": "0.65 eV"}, "hole barrier": {"bar": "missed, with an error in a change of substrate of 0.80 eV, against a bar of 0.40 and 1.71 for predicting no change", "least_change_taken_as_resolved": "0.8 eV"}}, "failed": {"a barrier's change between two metals on one substrate": "an error of 0.44 eV, against a bar of 0.40 and 0.38 for predicting no change", "work of separation": "an error in a change of 1.04 J/m², against a bar of 0.45 and 0.54 for predicting no change"}}, "known_limit": "Against measurements of liquid metals on crystals with a gap, this method's works of separation did worse than predicting no change. They are those of ideal, clean faces, and can be many times the measured ones, above all on diamond, SiC and nitrides.", "warnings": ["Nothing tests how far the two crystals would react in time, or whether this interface could be grown. Other faces, endings or oxygen contents can give very different values."], "substrate": {"formula": "CaZn2P2", "space_group": "P-3m1", "lattice_lengths_A": [4.004, 4.004, 6.79], "face": "(0001)", "cells_in_the_ending": 1, "outer_planes_before_relaxing": "Zn, P at 0.7 Å, Ca at 2.5 Å", "on_the_relaxed_bare_face": "each element's outermost atom lies at a depth of 0.0 Å for Zn, 0.4 Å for P and 2.3 Å for Ca", "hse06_gap_eV": 1.5, "r2scan_rvv10_gap_without_spin_orbit_coupling_eV": 1.08, "spin_orbit_coupling_included": true, "bare_ionisation_energy_eV": 4.83, "bare_electron_affinity_eV": 3.33}, "film": {"formula": "TiSb2", "space_group": "I4/mcm", "lattice_lengths_A": [6.677, 6.677, 5.785], "face": "(112)", "cells_in_the_ending": 1, "outer_planes_before_relaxing": "Sb, Ti₂Sb₂ at 0.7 Å, Sb at 1.5 Å, Sb at 2.5 Å", "on_the_relaxed_bare_face": "each element's outermost atom lies at a depth of 0.0 Å for Sb and 1.0 Å for Ti", "note": "The lattice lengths are the unstrained crystal's, and the bare levels the strained film's.", "bare_work_function_eV": 4.51}, "fit": "2 cells of TiSb₂(112) on 7 of CaZn₂P₂(0001), with [1-31] along [5-4-10], in 97.2 Å² and 200 atoms; the film is strained by −2.9% and −4.3% in the plane and +3.5% along its normal", "values": {"electron_barrier_eV": 0.87, "hole_barrier_eV": 0.62, "work_of_separation_J_per_m2": 0.75, "shortest_distance_across_A": 2.62, "interface_dipole_eV": 0.3}, "standard_errors": {}, "definitions": {"electron_barrier_eV": "The substrate's conduction edge less the Fermi level.", "hole_barrier_eV": "The Fermi level less the substrate's valence edge.", "work_of_separation_J_per_m2": "The energy to part the interface into two relaxed slabs, with the film still strained.", "shortest_distance_across_A": "The shortest distance between an atom of the substrate and one of the film.", "interface_dipole_eV": "How far joining raises the film's levels against the substrate's, from where a common vacuum level puts them."}, "search": ["the learned potential PET-MAD, with D3's dispersion, relaxed 64 placings of 3 pairs of endings, and has a work of separation of 1.00 J/m² for this one", "CaZn₂P₂ ends, before relaxing and in one cell of its face, in Zn, P at 0.7 Å, Ca at 2.5 Å", "TiSb₂ ends, before relaxing and in one cell of its face, in Sb, Ti₂Sb₂ at 0.7 Å, Sb at 1.5 Å, Sb at 2.5 Å"], "other_endings": ["in the same DFT with TiSb₂ ending in TiSb, Sb at 0.7 Å, Sb at 1.7 Å, Ti₂Sb₂ at 2.5 Å (the cut goes through a plane of Ti₂Sb₂, and leaves it partly filled, with TiSb), which ranks 0.09 J/m² behind: electron barrier 1.09 eV, hole barrier 0.41 eV, dipole −0.11 eV and work of separation 0.69 J/m², with a bare work function of 4.31 eV for TiSb₂ and Ti–P nearest across (its joined cell's furthest atom, of Sb, moved 0.71 Å)", "in the same DFT with TiSb₂ ending in Sb, Sb at 1.0 Å, Ti₂Sb₂ at 1.7 Å, Sb at 2.5 Å, which ranks 0.35 J/m² behind: electron barrier 1.22 eV, hole barrier 0.28 eV, dipole +0.25 eV and work of separation 0.50 J/m², with a bare work function of 4.81 eV for TiSb₂ and Sb–P nearest across (its joined cell's furthest atom, of Sb, moved 0.50 Å; less sure, for charge in r²SCAN's own bands)"], "bonding": "shortest distance across 2.62 Å (Sb–Zn, the film's atom first); contacts within 1.17 times their covalent radii and 0.7 Å of both atoms' shortest: Sb–Zn 6.2 per nm² at 2.62–2.94 Å, Ti–P 2.1 per nm² at 2.77–2.78 Å, Ti–Zn 6.2 per nm² at 2.95–3.29 Å", "structure": {"cell_A": [[-2.002, 10.402, 0.0], [-8.007, -6.935, 0.0], [0.0, 0.0, 51.84]], "symbols": "Zn P Ca P Zn Zn P Ca P Zn Zn P Ca P Zn Zn P Ca P Zn Zn P Ca P Zn Zn P Ca P Zn Zn P Ca P Zn Zn P Ca P Zn Zn P Ca P Zn Zn P Ca P Zn Zn P Ca P Zn Zn P Ca P Zn Zn P Ca P Zn Zn P Ca P Zn Zn P Ca P Zn Zn P Ca P Zn Zn P Ca P Zn Zn P Ca P Zn Zn P Ca P Zn Zn P Ca P Zn Zn P Ca P Zn Zn P Ca P Zn Zn P Ca P Zn Zn P Ca P Zn Zn P Ca P Zn Zn P Ca P Zn Zn P Ca P Zn Zn P Ca P Zn Sb Ti Ti Sb Sb Sb Sb Ti Ti Sb Sb Sb Sb Ti Ti Sb Sb Sb Sb Ti Ti Sb Sb Sb Sb Ti Ti Sb Sb Sb Sb Ti Ti Sb Sb Sb Sb Ti Ti Sb Sb Sb Sb Ti Ti Sb Sb Sb Sb Ti Ti Sb Sb Sb Sb Ti Ti Sb Sb Sb", "substrate_atoms": 140, "positions_from_the_learned_potential_A": [[-4.01, -2.31, 6.67], [-6.01, -1.16, 7.02], [-6.01, -3.47, 8.94], [-4.0, -2.31, 10.71], [-6.01, -1.16, 11.4], [-4.0, -2.31, 13.21], [-6.01, -1.16, 13.92], [-6.01, -3.47, 15.7], [-4.0, -2.31, 17.49], [-6.01, -1.16, 18.19], [-4.0, -2.31, 20.0], [-6.01, -1.16, 20.71], [-6.01, -3.47, 22.49], [-4.0, -2.31, 24.28], [-6.01, -1.16, 24.98], [-4.0, -2.31, 26.79], [-5.99, -1.14, 27.48], [-5.99, -3.43, 29.21], [-4.12, -2.28, 31.3], [-6.22, -1.22, 31.83], [-6.01, 1.16, 6.67], [-8.01, 2.31, 7.02], [-8.01, -0.0, 8.94], [-6.01, 1.16, 10.71], [-8.01, 2.31, 11.4], [-6.01, 1.16, 13.21], [-8.01, 2.31, 13.92], [-8.01, -0.0, 15.7], [-6.01, 1.16, 17.49], [-8.01, 2.31, 18.19], [-6.01, 1.16, 20.0], [-8.01, 2.31, 20.71], [-8.01, -0.0, 22.49], [-6.01, 1.16, 24.28], [-8.01, 2.31, 24.98], [-6.01, 1.16, 26.79], [-8.0, 2.32, 27.48], [-8.01, -0.01, 29.2], [-6.04, 1.09, 31.3], [-8.06, 2.24, 31.44], [-2.0, 1.16, 6.67], [-4.01, 2.31, 7.02], [-4.0, -0.0, 8.94], [-2.0, 1.16, 10.71], [-4.0, 2.31, 11.4], [-2.0, 1.16, 13.21], [-4.0, 2.31, 13.92], [-4.0, -0.0, 15.7], [-2.0, 1.16, 17.49], [-4.0, 2.31, 18.19], [-2.0, 1.16, 20.0], [-4.0, 2.31, 20.71], [-4.0, -0.0, 22.49], [-2.0, 1.16, 24.28], [-4.0, 2.31, 24.98], [-2.0, 1.16, 26.79], [-4.0, 2.29, 27.52], [-4.03, -0.0, 29.38], [-1.89, 1.21, 31.32], [-3.96, 2.33, 31.76], [-4.01, 4.62, 6.67], [-6.01, 5.78, 7.02], [-6.01, 3.47, 8.94], [-4.0, 4.62, 10.71], [-6.01, 5.78, 11.4], [-4.0, 4.62, 13.21], [-6.01, 5.78, 13.92], [-6.01, 3.47, 15.7], [-4.0, 4.62, 17.49], [-6.01, 5.78, 18.19], [-4.0, 4.62, 20.0], [-6.01, 5.78, 20.71], [-6.01, 3.47, 22.49], [-4.0, 4.62, 24.28], [-6.01, 5.78, 24.98], [-4.0, 4.62, 26.79], [-6.0, 5.77, 27.5], [-5.95, 3.44, 29.29], [-3.95, 4.64, 31.28], [-6.01, 5.77, 31.8], [-8.01, 4.62, 6.67], [-8.01, -4.62, 7.02], [-0.0, -0.0, 8.94], [-8.01, 4.62, 10.71], [-8.01, -4.62, 11.4], [-8.01, 4.62, 13.21], [-8.01, -4.62, 13.92], [0.0, 0.0, 15.7], [-8.01, 4.62, 17.49], [-8.01, -4.62, 18.19], [-8.01, 4.62, 20.0], [-8.01, -4.62, 20.71], [0.0, 0.0, 22.49], [-8.01, 4.62, 24.28], [-8.01, -4.62, 24.98], [-8.01, 4.62, 26.79], [-8.01, -4.63, 27.47], [-0.02, 0.01, 29.24], [-7.93, 4.64, 30.9], [-7.88, -4.51, 31.66], [-8.01, -2.31, 6.67], [-2.0, 5.78, 7.02], [-2.0, 3.47, 8.94], [-8.01, -2.31, 10.71], [-2.0, 5.78, 11.4], [-8.01, -2.31, 13.21], [-2.0, 5.78, 13.92], [-2.0, 3.47, 15.7], [-8.01, -2.31, 17.49], [-2.0, 5.78, 18.19], [-8.01, -2.31, 20.0], [-2.0, 5.78, 20.71], [-2.0, 3.47, 22.49], [-8.01, -2.31, 24.28], [-2.0, 5.78, 24.98], [-8.01, -2.31, 26.79], [-2.02, 5.77, 27.48], [-2.01, 3.45, 29.26], [-8.02, -2.31, 30.79], [-1.89, 5.81, 31.63], [-2.0, 8.09, 6.67], [-2.0, -1.16, 7.02], [-4.0, 6.93, 8.94], [-2.0, 8.09, 10.71], [-2.0, -1.16, 11.4], [-2.0, 8.09, 13.21], [-2.0, -1.16, 13.92], [-4.0, 6.93, 15.7], [-2.0, 8.09, 17.49], [-2.0, -1.16, 18.19], [-2.0, 8.09, 20.0], [-2.0, -1.16, 20.71], [-4.0, 6.93, 22.49], [-2.0, 8.09, 24.28], [-2.0, -1.16, 24.98], [-2.0, 8.09, 26.79], [-2.02, -1.15, 27.52], [-4.03, 6.93, 29.28], [-2.05, 8.1, 30.93], [-2.02, -1.13, 31.68], [-2.16, 8.87, 45.17], [-0.97, 0.9, 44.17], [-7.88, 0.78, 44.17], [-3.53, -0.28, 44.59], [-5.41, 1.88, 44.59], [-4.2, 7.09, 43.72], [-2.34, 2.64, 42.52], [-2.78, 5.35, 41.78], [-3.73, -1.65, 41.79], [-9.35, 0.78, 41.74], [-1.18, -0.57, 41.74], [-4.16, 1.07, 41.02], [-4.26, 7.05, 39.98], [-2.69, -0.66, 39.22], [-1.65, 6.24, 39.22], [-1.25, 1.73, 39.22], [-3.08, 3.85, 39.22], [-2.07, 8.93, 38.49], [-4.19, 1.05, 37.43], [-8.57, 0.28, 36.71], [-1.56, 0.27, 36.75], [-3.14, 6.13, 36.62], [-3.0, -2.14, 36.63], [-2.0, 2.99, 35.87], [-2.05, 8.93, 35.01], [-0.63, 1.23, 34.21], [-7.42, 1.17, 34.13], [-3.11, 0.09, 34.31], [-4.92, 2.28, 34.28], [-3.88, 7.33, 33.69], [-6.17, 5.4, 45.17], [-4.98, -2.57, 44.17], [-3.88, 4.24, 44.17], [-7.53, -3.75, 44.59], [-1.41, 5.34, 44.59], [-8.21, 3.63, 43.72], [-6.34, -0.82, 42.52], [-6.78, 1.89, 41.78], [-7.73, -5.11, 41.79], [-5.35, 4.25, 41.74], [-5.18, -4.04, 41.74], [-8.16, -2.4, 41.02], [-8.26, 3.58, 39.98], [-6.69, -4.12, 39.22], [-5.65, 2.77, 39.22], [-5.26, -1.74, 39.22], [-7.08, 0.38, 39.22], [-6.07, 5.48, 38.46], [-8.18, -2.43, 37.41], [-4.59, 3.79, 36.67], [-5.55, -3.24, 36.63], [-7.16, 2.69, 36.66], [-7.02, -5.58, 36.68], [-5.98, -0.55, 35.87], [-6.11, 5.47, 34.69], [-4.49, -2.25, 33.99], [-3.5, 4.64, 33.96], [-7.06, -3.28, 34.03], [-8.89, -1.18, 34.15], [-8.16, 3.78, 33.57]], "relaxed_positions_A": [[-4.01, -2.31, 6.67], [-6.01, -1.16, 7.02], [-6.01, -3.47, 8.94], [-4.0, -2.31, 10.71], [-6.01, -1.16, 11.4], [-4.0, -2.31, 13.21], [-6.01, -1.16, 13.92], [-6.01, -3.47, 15.7], [-4.0, -2.31, 17.49], [-6.01, -1.16, 18.19], [-4.0, -2.31, 20.0], [-6.01, -1.16, 20.71], [-6.01, -3.47, 22.49], [-4.0, -2.31, 24.28], [-6.01, -1.16, 24.98], [-4.0, -2.31, 26.79], [-5.99, -1.15, 27.48], [-6.0, -3.44, 29.21], [-4.12, -2.27, 31.3], [-6.2, -1.19, 31.8], [-6.01, 1.16, 6.67], [-8.01, 2.31, 7.02], [-8.01, -0.0, 8.94], [-6.01, 1.16, 10.71], [-8.01, 2.31, 11.4], [-6.01, 1.16, 13.21], [-8.01, 2.31, 13.92], [-8.01, 0.0, 15.7], [-6.01, 1.16, 17.49], [-8.01, 2.31, 18.19], [-6.01, 1.16, 20.0], [-8.01, 2.31, 20.71], [-8.01, 0.0, 22.49], [-6.01, 1.16, 24.28], [-8.01, 2.31, 24.98], [-6.01, 1.16, 26.79], [-8.0, 2.32, 27.48], [-8.0, -0.0, 29.2], [-6.04, 1.1, 31.21], [-8.04, 2.26, 31.49], [-2.0, 1.16, 6.67], [-4.01, 2.31, 7.02], [-4.0, -0.0, 8.94], [-2.0, 1.16, 10.71], [-4.0, 2.31, 11.4], [-2.0, 1.16, 13.21], [-4.0, 2.31, 13.92], [-4.0, 0.0, 15.7], [-2.0, 1.16, 17.49], [-4.0, 2.31, 18.19], [-2.0, 1.16, 20.0], [-4.0, 2.31, 20.71], [-4.0, 0.0, 22.49], [-2.0, 1.16, 24.28], [-4.0, 2.31, 24.98], [-2.0, 1.16, 26.79], [-4.0, 2.3, 27.52], [-4.02, 0.0, 29.35], [-1.91, 1.22, 31.31], [-3.99, 2.33, 31.75], [-4.01, 4.62, 6.67], [-6.01, 5.78, 7.02], [-6.01, 3.47, 8.94], [-4.0, 4.62, 10.71], [-6.01, 5.78, 11.4], [-4.0, 4.62, 13.21], [-6.01, 5.78, 13.92], [-6.01, 3.47, 15.7], [-4.0, 4.62, 17.49], [-6.01, 5.78, 18.19], [-4.0, 4.62, 20.0], [-6.01, 5.78, 20.71], [-6.01, 3.47, 22.49], [-4.0, 4.62, 24.28], [-6.01, 5.78, 24.98], [-4.0, 4.62, 26.79], [-6.0, 5.77, 27.5], [-5.98, 3.45, 29.29], [-3.97, 4.66, 31.3], [-6.06, 5.77, 31.8], [-8.01, 4.62, 6.67], [-8.01, -4.62, 7.02], [-0.0, -0.0, 8.94], [-8.01, 4.62, 10.71], [-8.01, -4.62, 11.4], [-8.01, 4.62, 13.21], [-8.01, -4.62, 13.92], [0.0, 0.0, 15.7], [-8.01, 4.62, 17.49], [-8.01, -4.62, 18.19], [-8.01, 4.62, 20.0], [-8.01, -4.62, 20.71], [0.0, 0.0, 22.49], [-8.01, 4.62, 24.28], [-8.01, -4.62, 24.98], [-8.01, 4.62, 26.79], [-8.01, -4.62, 27.47], [-0.01, 0.02, 29.24], [-7.96, 4.65, 30.9], [-7.89, -4.53, 31.66], [-8.01, -2.31, 6.67], [-2.0, 5.78, 7.02], [-2.0, 3.47, 8.94], [-8.01, -2.31, 10.71], [-2.0, 5.78, 11.4], [-8.01, -2.31, 13.21], [-2.0, 5.78, 13.92], [-2.0, 3.47, 15.7], [-8.01, -2.31, 17.49], [-2.0, 5.78, 18.19], [-8.01, -2.31, 20.0], [-2.0, 5.78, 20.71], [-2.0, 3.47, 22.49], [-8.01, -2.31, 24.28], [-2.0, 5.78, 24.98], [-8.01, -2.31, 26.79], [-2.01, 5.78, 27.48], [-2.01, 3.46, 29.27], [-8.03, -2.31, 30.84], [-1.9, 5.82, 31.62], [-2.0, 8.09, 6.67], [-2.0, -1.16, 7.02], [-4.0, 6.93, 8.94], [-2.0, 8.09, 10.71], [-2.0, -1.16, 11.4], [-2.0, 8.09, 13.21], [-2.0, -1.16, 13.92], [-4.0, 6.93, 15.7], [-2.0, 8.09, 17.49], [-2.0, -1.16, 18.19], [-2.0, 8.09, 20.0], [-2.0, -1.16, 20.71], [-4.0, 6.93, 22.49], [-2.0, 8.09, 24.28], [-2.0, -1.16, 24.98], [-2.0, 8.09, 26.79], [-2.02, -1.15, 27.52], [-4.02, 6.93, 29.28], [-2.04, 8.11, 30.98], [-2.02, -1.12, 31.64], [-2.14, 8.86, 45.25], [-0.95, 0.89, 44.24], [-7.86, 0.77, 44.24], [-3.51, -0.29, 44.67], [-5.39, 1.87, 44.67], [-4.18, 7.09, 43.8], [-2.32, 2.64, 42.59], [-2.76, 5.34, 41.86], [-3.7, -1.66, 41.86], [-9.33, 0.77, 41.81], [-1.16, -0.58, 41.82], [-4.14, 1.06, 41.09], [-4.24, 7.04, 40.06], [-2.67, -0.66, 39.3], [-1.62, 6.23, 39.3], [-1.23, 1.72, 39.3], [-3.06, 3.84, 39.29], [-2.05, 8.92, 38.58], [-4.19, 1.01, 37.49], [-8.59, 0.25, 36.8], [-1.55, 0.24, 36.82], [-3.15, 6.09, 36.72], [-3.0, -2.17, 36.73], [-2.0, 2.96, 35.95], [-2.06, 8.91, 35.09], [-0.64, 1.22, 34.26], [-7.44, 1.13, 34.26], [-3.08, 0.08, 34.37], [-4.91, 2.27, 34.3], [-3.89, 7.3, 33.73], [-6.15, 5.39, 45.25], [-4.96, -2.58, 44.24], [-3.86, 4.23, 44.24], [-7.51, -3.76, 44.67], [-1.39, 5.33, 44.67], [-8.19, 3.62, 43.8], [-6.32, -0.83, 42.59], [-6.76, 1.88, 41.86], [-7.71, -5.12, 41.86], [-5.33, 4.24, 41.81], [-5.16, -4.04, 41.82], [-8.14, -2.41, 41.09], [-8.24, 3.57, 40.06], [-6.67, -4.13, 39.3], [-5.63, 2.76, 39.3], [-5.24, -1.75, 39.3], [-7.06, 0.38, 39.29], [-6.06, 5.46, 38.54], [-8.17, -2.46, 37.5], [-4.61, 3.75, 36.75], [-5.54, -3.27, 36.71], [-7.17, 2.66, 36.75], [-7.01, -5.6, 36.76], [-5.98, -0.61, 35.94], [-6.09, 5.46, 34.72], [-4.5, -2.26, 34.05], [-3.47, 4.6, 34.03], [-7.05, -3.31, 34.08], [-8.88, -1.19, 34.17], [-8.14, 3.69, 33.68]], "largest_force_eV_per_A": 0.03}, "run_times": ["structure search with the learned potential PET-MAD and D3 (200 atoms): 286 s on 16 vCPUs (AMD EPYC).", "r²SCAN+rVV10 potentials and edges of a bulk crystal in our DFT code (5 atoms): 6 s on 16 vCPUs (AMD EPYC).", "HSE06 band edges of a bulk crystal in our DFT code (5 atoms): 8 s on 16 vCPUs (AMD EPYC).", "r²SCAN+rVV10 relaxation of a slab in our DFT code, 7 runs (60 to 200 atoms): 60 to 823 s each on 16 vCPUs (Intel Xeon).", "r²SCAN+rVV10 single point of a slab in our DFT code, 3 runs (200 atoms): 385 to 452 s each on 60 vCPUs (Intel Xeon).", "r²SCAN+rVV10 single point of a slab in our DFT code, 4 runs (60 to 140 atoms): 108 to 329 s each on 16 vCPUs (Intel Xeon)."]}